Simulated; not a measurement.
{"material": "Fm-3m PbS(111) on R-3m GaGeTe(0001)", "family": "junctions of semiconductors and insulators", "design": {"substrate": "GaGeTe", "film": "PbS", "fit": 1}, "method": "One abrupt interface between two stoichiometric slabs in vacuum, at 0 K, with the film strained to the substrate. Indices are on the axes of each space group's standard setting. Each crystal was relaxed beforehand in r²SCAN+rVV10 in VASP. The learned potential PET-MAD ranked its faces and endings, and with D3 chose the arrangement, and but for magnetic metals and some other magnets set the film's thinning and inner displacements and each slab's far face, which DFT holds as they are. r²SCAN+rVV10 in our DFT code (PAW, 480 eV, dipole correction) relaxed up to 6 Å on each side of the interface, and the same atoms of each slab alone, for up to three pairs of endings. The values are those of the pair with the highest work of separation less the cost of its two cuts, which is the potential's less what the bare slabs gain in DFT. Band edges are those of the unstrained bulk crystals in HSE06, plus any spin–orbit shift, lined up by the atoms' potentials in each slab's middle, and followed to the interface along any field there. The spin–orbit shifts of GaGeTe and PbS are HSE06's own, on that build. They're how far the whole zone's edges move, against the mean potential, when the coupling is turned on.", "check_against_measurements": {"summary": "The valence offsets were compared with published measurements on 103 pairs, whatever face was measured, and the conduction offsets on 40, many of them derived from measured gaps. They were 0.91 and 0.93 eV off (root mean square). Half of the valence offsets were within 0.38 eV, but 19 missed by over 1 eV, and the worst by 3.9 eV. Sorted afterwards, those with a face that is said to be made neutral by a partly filled plane, or with a warning of a field, did no better than predicting no change, and those with a gap of over 6 eV were about 1.2 eV off. The work and the dipole are unchecked. About a fifth of the library was added after this comparison: most of its magnets, ordered alloys and semimetals, every crystal of over 24 atoms, and those with Pr, Nd or a noble gas.", "properties": {"valence offset": {"bar": "missed, with a mean error in a change of 0.92 eV, against a bar of 0.35 and 1.76 for predicting no change", "least_change_taken_as_resolved": "0.95 eV"}, "conduction offset": {"bar": "missed, with a mean error in a change of 0.70 eV, against a bar of 0.35 and 1.42 for predicting no change", "least_change_taken_as_resolved": "0.95 eV"}}}, "known_limit": "Our DFT code often warns that a k-mesh, which is shifted off Γ, lacks the crystal's symmetry. For 107 bulk crystals with that warning, the HSE06 gaps were within 0.1 eV of VASP's. Its effect on the slabs is untested.", "warnings": ["Nothing tests how far the two crystals would react in time, or whether this interface could be grown. Other faces, endings or oxygen contents can give very different values."], "caution": "Some of these results are doubtful; see the notes after them.", "substrate": {"formula": "GaGeTe", "space_group": "R-3m", "lattice_lengths_A": [4.054, 4.054, 35.182], "face": "(0001)", "cells_in_the_ending": 1, "outer_planes_before_relaxing": "Te, Ga at 1.3 Å", "on_the_relaxed_bare_face": "each element's outermost atom lies at a depth of 0.0 Å for Te, 1.3 Å for Ga and 3.7 Å for Ge", "hse06_gap_eV": 0.79, "r2scan_rvv10_gap_without_spin_orbit_coupling_eV": 0.51, "spin_orbit_coupling_included": true, "bare_ionisation_energy_eV": 4.61, "bare_electron_affinity_eV": 3.82}, "film": {"formula": "PbS", "space_group": "Fm-3m", "lattice_lengths_A": [5.944, 5.944, 5.944], "face": "(111)", "cells_in_the_ending": 2, "outer_planes_before_relaxing": "Pb, S₂ at 1.7 Å", "on_the_relaxed_bare_face": "each element's outermost atom lies at a depth of 0.0 Å for Pb and 1.3 Å for S", "note": "The lattice lengths are the unstrained crystal's, and the bare levels the strained film's.", "hse06_gap_eV": 0.3, "r2scan_rvv10_gap_without_spin_orbit_coupling_eV": 0.59, "spin_orbit_coupling_included": true, "bare_ionisation_energy_eV": 3.92, "bare_electron_affinity_eV": 3.62}, "fit": "2 cells of PbS(111) on 2 of GaGeTe(0001), with [10-1] along [1-210], in 28.5 Å² and 52 atoms; the film is strained by −3.6% and −3.6% in the plane and +4.3% along its normal", "values": {"valence_offset_eV": 0.53, "conduction_offset_eV": 0.05, "work_of_separation_J_per_m2": 0.25, "shortest_distance_across_A": 3.76, "interface_dipole_eV": -0.16, "alignment": "between types I and II, as the two conduction edges are nearly level"}, "standard_errors": {"valence_offset_eV": 0.2, "conduction_offset_eV": 0.2, "interface_dipole_eV": 0.2}, "definitions": {"valence_offset_eV": "The film's valence edge less the substrate's.", "conduction_offset_eV": "The film's conduction edge less the substrate's.", "work_of_separation_J_per_m2": "The energy to part the interface into two relaxed slabs, with the film still strained.", "shortest_distance_across_A": "The shortest distance between an atom of the substrate and one of the film.", "interface_dipole_eV": "How far joining raises the film's levels against the substrate's, from where a common vacuum level puts them.", "standard_errors": "Rough allowances for tied endings, a field in a slab, charge in r²SCAN's bands or a semimetal's gap on the k-mesh. They aren't statistical, and leave out the method's own error."}, "search": ["the learned potential PET-MAD, with D3's dispersion, relaxed 32 placings, and has a work of separation of 0.28 J/m² for this one", "GaGeTe ends, before relaxing and in one cell of its face, in Te, Ga at 1.3 Å", "PbS(111) is made neutral by a partly filled outer plane, and ends, before relaxing and in 2 cells of its face, in Pb, S₂ at 1.7 Å"], "other_endings": [], "bonding": "shortest distance across 3.76 Å (Pb–Te, the film's atom first); contacts within 1.17 times their covalent radii and 0.7 Å of both atoms' shortest: none", "structure": {"cell_A": [[4.054, 0.0, 0.0], [0.0, 7.022, 0.0], [0.0, 0.0, 60.48]], "symbols": "Te Ga Ge Ge Ga Te Te Ga Ge Ge Ga Te Te Ga Ge Ge Ga Te Te Ga Ge Ge Ga Te Pb S S Pb Pb S S Pb Pb S S Pb Pb S S Pb Pb S S Pb Pb S S Pb Pb S S Pb", "substrate_atoms": 24, "positions_from_the_learned_potential_A": [[0.01, 0.0, 6.63], [2.03, 1.17, 7.89], [2.03, 1.17, 10.31], [0.0, 2.34, 11.12], [4.05, 2.34, 13.55], [2.03, 3.51, 14.81], [0.0, 2.34, 18.37], [2.03, 3.51, 19.63], [2.03, 3.51, 22.06], [2.02, 1.17, 22.85], [2.03, 1.16, 25.27], [0.0, 2.34, 26.54], [2.03, 3.51, 6.63], [0.01, 4.68, 7.89], [0.0, 4.68, 10.31], [2.03, 5.85, 11.12], [2.03, 5.85, 13.55], [4.05, 7.02, 14.81], [2.03, 5.85, 18.37], [-0.0, 7.02, 19.63], [4.05, 7.02, 22.06], [4.05, 4.68, 22.88], [4.05, 4.71, 25.31], [2.02, 5.88, 26.6], [2.02, 6.15, 53.85], [4.05, 4.9, 52.54], [2.02, 1.22, 52.25], [4.05, 0.13, 50.59], [2.02, 3.62, 50.55], [2.02, 5.91, 48.7], [4.05, 2.5, 48.85], [2.02, 1.27, 46.97], [4.05, 4.78, 46.97], [4.05, 0.1, 45.18], [2.02, 3.61, 45.18], [4.05, 2.44, 43.39], [2.02, 5.95, 43.39], [2.02, 1.27, 41.6], [4.05, 4.78, 41.6], [2.02, 3.61, 39.81], [4.05, 0.1, 39.81], [4.05, 2.44, 38.02], [2.02, 5.95, 38.02], [4.05, 4.78, 36.23], [2.02, 1.27, 36.23], [2.02, 3.65, 34.52], [4.05, 0.06, 34.41], [2.02, 5.96, 32.66], [4.05, 2.4, 32.6], [4.05, 4.73, 30.77], [2.02, 1.3, 30.96], [2.02, 3.47, 29.44]], "relaxed_positions_A": [[0.01, 0.0, 6.63], [2.03, 1.17, 7.89], [2.03, 1.17, 10.31], [0.0, 2.34, 11.12], [4.05, 2.34, 13.55], [2.03, 3.51, 14.81], [0.0, 2.34, 18.37], [2.03, 3.51, 19.63], [2.03, 3.51, 22.06], [2.03, 1.16, 22.84], [2.03, 1.16, 25.27], [-0.0, 2.32, 26.52], [2.03, 3.51, 6.63], [0.01, 4.68, 7.89], [0.0, 4.68, 10.31], [2.03, 5.85, 11.12], [2.03, 5.85, 13.55], [4.05, 7.02, 14.81], [2.03, 5.85, 18.37], [0.0, 7.02, 19.63], [4.05, 7.02, 22.06], [4.05, 4.68, 22.87], [4.05, 4.7, 25.3], [2.03, 5.87, 26.57], [2.03, 6.16, 53.83], [4.05, 4.9, 52.52], [2.03, 1.23, 52.24], [4.05, 0.14, 50.58], [2.03, 3.62, 50.54], [2.03, 5.92, 48.69], [4.05, 2.51, 48.84], [2.02, 1.28, 46.96], [4.05, 4.79, 46.96], [4.05, 0.11, 45.17], [2.02, 3.62, 45.17], [4.05, 2.45, 43.38], [2.02, 5.96, 43.38], [2.02, 1.28, 41.59], [4.05, 4.79, 41.59], [2.02, 3.62, 39.79], [4.05, 0.11, 39.79], [4.05, 2.45, 38.0], [2.02, 5.96, 38.0], [4.05, 4.79, 36.21], [2.02, 1.28, 36.21], [2.02, 3.63, 34.51], [4.05, 0.08, 34.36], [2.02, 5.96, 32.68], [4.05, 2.4, 32.61], [4.05, 4.76, 30.72], [2.02, 1.27, 30.96], [2.02, 3.46, 29.47]], "largest_force_eV_per_A": 0.019}, "notes_on_the_results": {"warnings": ["PbS's bare levels, and so the dipole, are those of its partly filled plane, and may be far from a real surface's. So may the line-up, where the crystals hardly bond.", "Spin–orbit coupling may close or invert PbS's gap, so its edges may be out by a few tenths of an eV.", "In r²SCAN's narrower gaps the two crystals' bands overlap, so charge that passes between them may make the offsets too small.", "The comparison with measurements had no search of the whole zone, and took every spin–orbit shift from r²SCAN, so it doesn't test how the edges of GaGeTe and PbS are found here."]}, "run_times": ["structure search with the learned potential PET-MAD and D3 (52 atoms): 99 s on 16 vCPUs (AMD EPYC).", "r²SCAN+rVV10 potentials and edges of a bulk crystal in our DFT code, 2 runs (2 to 6 atoms): 5 s each on 16 vCPUs (AMD EPYC).", "HSE06 band edges of a bulk crystal in our DFT code, 2 runs (2 to 6 atoms): 8 to 15 s each on 16 vCPUs (AMD EPYC).", "r²SCAN+rVV10 relaxation of a slab in our DFT code, 3 runs (24 to 52 atoms): 30 to 111 s each on 16 vCPUs (AMD EPYC).", "r²SCAN+rVV10 single point of a slab in our DFT code, 3 runs (24 to 52 atoms): 31 to 97 s each on 16 vCPUs (Intel Xeon).", "HSE06 band edges of GaGeTe, at listed points and over the zone, in our DFT code (6 atoms): 14 s on 16 vCPUs (AMD EPYC).", "HSE06 band edges of GaGeTe over the zone, without and with spin–orbit coupling, each started from r²SCAN, in our DFT code (6 atoms): 75 s on 16 vCPUs (Intel Xeon).", "HSE06 band edges of PbS, at listed points and over the zone, in our DFT code (2 atoms): 9 s on 16 vCPUs (AMD EPYC).", "HSE06 band edges of PbS over the zone, without and with spin–orbit coupling, each started from r²SCAN, in our DFT code (2 atoms): 54 s on 16 vCPUs (Intel Xeon)."]}